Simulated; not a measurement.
{"formula": "Ba7Ta3O15", "space_group": "P1", "property": "effective masses", "method": {"name": "r²SCAN without spin–orbit coupling or phonons, as the bare bands' conductivity masses, averaged over each edge's carriers at 300 K", "program": "The DFT code and BoltzTraP2 26.3.1", "known_error": "We have no test on magnets or on bands as narrow as its electrons' and holes', whose masses depend strongly on the functional, and whose real carriers often hop as small polarons."}, "notes": ["A carrier's mass is the harmonic mean over directions.", "The distance to the next band is the least at one k-point, among the states within 0.1 eV of the edge.", "A density-of-states mass is that of one band with both spins which would hold as many carriers.", "The moments are held in their order, which a real crystal may have lost at 300 K. Another order, even of nearly the same energy, can halve or double a heavy mass.", "Values are capped at 50 mₑ. A heavier mass is only rough, and the interpolation's noise can make it far too light.", "Coordinates of k are in the reciprocal axes of the conventional cell.", "The remaining notes are on the crystal's structure and ground state.", "Where the moments lie on non-metals, the gap in r²SCAN can be far narrower than a hybrid functional's.", "r²SCAN can choose the wrong magnetic order, or give one to a crystal that really has none."], "caution": "Some of these results are doubtful; see the notes after them.", "values": {"electron_mass_mₑ": 23, "electron_masses_by_direction_mₑ": {"at 4° from a": 9.3, "at 4° from the normal to the ac plane": "over 50", "normal to the ab plane": "over 50"}, "electron_density_of_states_mass_mₑ": 5.9, "effective_density_of_conduction_states_at_300_K_per_cm3": 3.6e+20, "conduction_bottom_at": "zone-boundary point k = (0.5, 0, 0.5)", "distance_to_the_next_conduction_band_of_its_spin_eV": 0.05, "distance_to_the_conduction_bottom_of_the_other_spin_eV": 3.59, "hole_mass_mₑ": 12, "hole_masses_by_direction_mₑ": {"along a": 5.5, "at 22° from [01−1]": 26, "at 22° from [1−1−1]": 48}, "hole_density_of_states_mass_mₑ": 9.6, "effective_density_of_valence_states_at_300_K_per_cm3": 7.5e+20, "valence_top_at": "zone-boundary point k = (0, 0.5, 0)", "distance_to_the_next_valence_band_of_its_spin_eV": 0.0, "distance_to_the_valence_top_of_the_other_spin_eV": 0.01}, "structure": {"cell": {"a": 9.007, "b": 10.622, "c": 10.641, "alpha": 79.57, "beta": 64.62, "gamma": 64.59}, "sites": [["Ba", "1a", 0, 0, 0], ["Ba", "1a", -0.0202, 0.9268, 0.6556], ["Ba", "1a", 0.0643, 0.1371, 0.2728], ["Ba", "1a", 0.1602, 0.332, 0.84], ["Ba", "1a", 0.1733, 0.4689, 0.1727], ["Ba", "1a", 0.2986, 0.5133, 0.4324], ["Ba", "1a", 0.3932, 0.7207, 0.0558], ["Ba", "1a", 0.4093, 0.9215, 0.6488], ["Ba", "1a", 0.5027, 0.1258, 0.2655], ["Ba", "1a", 0.6323, 0.1729, 0.5311], ["Ba", "1a", 0.6625, 0.3238, 0.856], ["Ba", "1a", 0.7265, 0.5164, 0.4435], ["Ba", "1a", 0.8129, 0.6518, 0.7078], ["Ba", "1a", 0.8212, 0.7292, 0.0651], ["Ta", "1a", 0.0886, 0.2238, 0.5696], ["Ta", "1a", 0.312, 0.6158, 0.7481], ["Ta", "1a", 0.4059, 0.8236, 0.3522], ["Ta", "1a", 0.4842, 0.0419, 0.958], ["Ta", "1a", 0.7188, 0.4259, 0.1355], ["Ta", "1a", 0.9345, 0.8238, 0.3555], ["O", "1a", 0.0444, 0.757, 0.1625], ["O", "1a", 0.0629, 0.0976, 0.7326], ["O", "1a", 0.1309, 0.5811, 0.708], ["O", "1a", 0.14, 0.826, 0.3619], ["O", "1a", 0.1539, 0.2983, 0.3801], ["O", "1a", 0.1444, 0.792, 0.8286], ["O", "1a", 0.2495, 0.0081, 0.4444], ["O", "1a", 0.3347, -0.025, 0.9274], ["O", "1a", 0.2962, 0.5026, 0.9052], ["O", "1a", 0.3294, 0.1886, 0.557], ["O", "1a", 0.3234, 0.1962, 0.0821], ["O", "1a", 0.3462, 0.7317, 0.5378], ["O", "1a", 0.4271, 0.9153, 0.166], ["O", "1a", 0.4283, 0.444, 0.6239], ["O", "1a", 0.4964, 0.4307, 0.1338], ["O", "1a", 0.5231, 0.1556, 0.8021], ["O", "1a", 0.5175, 0.6407, 0.2605], ["O", "1a", 0.5368, 0.6213, 0.7149], ["O", "1a", 0.6174, 0.8238, 0.3449], ["O", "1a", 0.7063, 0.8659, 0.8731], ["O", "1a", 0.6578, 0.3495, 0.3242], ["O", "1a", 0.6949, 0.0293, 0.9948], ["O", "1a", 0.7335, 0.5574, 0.9745], ["O", "1a", 0.7642, 0.8891, 0.547], ["O", "1a", 0.8335, 0.0135, 0.2883], ["O", "1a", 0.8809, 0.2655, 0.0267], ["O", "1a", 0.8954, 0.4684, 0.1641], ["O", "1a", 0.8858, 0.209, 0.5529], ["O", "1a", 0.9556, 0.3857, 0.6783], ["O", "1a", 0.9594, 0.6332, 0.4192]], "relaxed_in": "r²SCAN", "starting_structure": "a guess, made by putting other elements into another crystal's structure, and relaxing or resizing it with learned potentials"}, "ground_state": {"method": "r²SCAN", "program": "dft", "energy_above_hull_meV_per_atom": 21, "magnetic_order": "ferromagnetic", "kind_of_order_is_decided_in_this_method": false}, "notes_on_the_results": {"notes": ["Electrons, whose edge lies at the zone-boundary point k = (0.5, 0, 0.5): 9.33 mₑ at 4° from a, 59 at 4° from the normal to the ac plane and 270 normal to the ab plane, with a harmonic mean of 23.5. Their density-of-states mass, that of one band with both spins which would hold as many carriers as all their valleys do, is 5.85 mₑ. At the edge's own wavevector, the next band of its spin lies 0.09 eV higher. Among the states within 0.1 eV of the edge, that vertical distance falls to about 0.05 eV. The other spin's edge lies about 3.59 eV higher.", "The gap of these bands, 0.87 eV, is well under HSE06's, 2.07, so their edges may be other states than the real ones, or have other shapes.", "The remaining notes are on the crystal's structure and ground state.", "The crystal's relaxation moved far from the starting structure.", "The magnetic order is undecided, since the lowest states are too close to rank with confidence."]}, "run_times": {"this_property": ["r²SCAN single point with band energies, 8 runs (50 atoms, 4×4×4 k-mesh, spin-polarised): from 3.9 min (bands at 42 k-points) to 11 min (bands at 160 k-points) on 16 vCPUs (AMD EPYC), summing to 64 min.", "BoltzTraP2, band interpolation and Boltzmann transport (50 atoms, 28 bands, 410 irreducible k-points): 13 s on 4 vCPUs (AMD EPYC).", "Together these used 17 vCPU-hours."]}}